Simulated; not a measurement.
{"material": "C2/m Ni₃Sn₄(100) on Pna2₁ ZnGeN₂(120)", "family": "metals on semiconductors and insulators", "design": {"substrate": "ZnGeN2", "film": "Ni3Sn4", "fit": 1}, "method": "One abrupt interface between two stoichiometric slabs in vacuum, at 0 K, with the film strained to the substrate. Indices are on the axes of each space group's standard setting. Each crystal was relaxed beforehand in r²SCAN+rVV10 in VASP. The learned potential PET-MAD ranked its faces and endings, and with D3 chose the arrangement, and but for magnetic metals and some other magnets set the film's thinning and inner displacements and each slab's far face, which DFT holds as they are. r²SCAN+rVV10 in our DFT code (PAW, 480 eV, dipole correction) relaxed up to 6 Å on each side of the interface, and the same atoms of each slab alone, for up to three pairs of endings. The values are those of the pair with the highest work of separation less the cost of its two cuts, which is the potential's less what the bare slabs gain in DFT. That pair's bare film is then compared, by its shape, with a table, made once beforehand, of the substrates that this library's calculations relaxed for the same cut of its face. Here the most like of them lies clearly above the lowest in a cell that tiles this one, of those with no more paired anions. So the film is also started from that lowest slab, strained to fit, and relaxed and run in the same way as the search's. It ends 0.47 J/m² lower, so the work of separation, the film's bare levels and the dipole are that film's. Band edges are those of the unstrained bulk crystals in HSE06, plus any spin–orbit shift, lined up by the atoms' potentials in each slab's middle, and followed to the interface along any field there. The spin–orbit shifts of ZnGeN₂ are from r²SCAN in VASP.", "check_against_measurements": {"summary": "The barriers were compared with published measurements on 249 pairs, whatever face was measured and with a pair's two barriers related by its measured gap, and were 0.45 eV off for electrons and 0.53 for holes (root mean square), with the largest misses on wide gaps. Their differences between two substrates under one metal beat predicting none, though for electrons only narrowly without the gaps of over 5 eV, but those between two metals on one substrate didn't: they were 0.44 eV off against 0.38, though 70% of those measured at 0.2 eV or more had the right sign. The works were compared with those of 62 pairs, mostly from liquid drops on ceramics or glass and then raised by 28% (the median by which the solid metals' calculated surface energies exceed their liquids' measured surface tensions), and were 0.76 J/m² too high on average, most of all on nitrides, SiC and diamond, and their differences were worse than predicting none (1.04 against 0.54 J/m²). The dipole is unchecked. Where two metals' barriers were calculated to differ by 0.65 eV or more, the measured difference was typically a third of that, so a ranking of metals is the calculation's, and may not hold in real contacts. The 25 electron barriers that were calculated at 0.6 eV or less, with 1.5 eV or more for holes, were 0.5 eV too low on average. About a fifth of the library was added after this comparison: most of its magnets, ordered alloys and semimetals, every crystal of over 24 atoms, and those with Pr, Nd or a noble gas. Eleven electron barriers with those metals, seven of them Cr's, were then 0.77 eV off, or 0.43 without Cr on BN, which was 2.2 eV too low. Three more were stopped unfinished.", "properties": {"electron barrier": {"bar": "missed, with an error in a change of substrate of 0.63 eV, against a bar of 0.40 and 1.31 for predicting no change", "least_change_taken_as_resolved": "0.65 eV"}, "hole barrier": {"bar": "missed, with an error in a change of substrate of 0.80 eV, against a bar of 0.40 and 1.71 for predicting no change", "least_change_taken_as_resolved": "0.8 eV"}}, "failed": {"a barrier's change between two metals on one substrate": "an error of 0.44 eV, against a bar of 0.40 and 0.38 for predicting no change", "work of separation": "an error in a change of 1.04 J/m², against a bar of 0.45 and 0.54 for predicting no change"}}, "known_limit": "Against measurements of liquid metals on crystals with a gap, this method's works of separation did worse than predicting no change. They are those of ideal, clean faces, and can be many times the measured ones, above all on diamond, SiC and nitrides.", "warnings": ["Nothing tests how far the two crystals would react in time, or whether this interface could be grown. Other faces, endings or oxygen contents can give very different values."], "caution": "Some of these results are doubtful; see the notes after them.", "substrate": {"formula": "ZnGeN2", "space_group": "Pna2_1", "lattice_lengths_A": [5.439, 6.42, 5.182], "face": "(120)", "cells_in_the_ending": 1, "outer_planes_before_relaxing": "Zn₂Ge₂N₄, Zn₂Ge₂N₄ at 1.1 Å, Zn₂Ge₂N₄ at 2.9 Å", "on_the_relaxed_bare_face": "each element's outermost atom lies at a depth of 0.0 Å for N, 0.3 Å for Zn and 0.4 Å for Ge", "hse06_gap_eV": 3.26, "r2scan_rvv10_gap_without_spin_orbit_coupling_eV": 2.27, "spin_orbit_coupling_included": true, "bare_ionisation_energy_eV": 6.8, "bare_electron_affinity_eV": 3.53}, "film": {"formula": "Ni3Sn4", "space_group": "C2/m", "lattice_lengths_A": [12.135, 4.041, 5.201], "face": "(100)", "cells_in_the_ending": 1, "outer_planes_before_relaxing": "Ni, Sn at 0.8 Å, Sn at 2.0 Å, Ni at 2.5 Å", "on_the_relaxed_bare_face": "each element's outermost atom lies at a depth of 0.0 Å for Ni and 0.2 Å for Sn", "note": "The lattice lengths are the unstrained crystal's, and the bare levels the strained film's.", "bare_work_function_eV": 4.51}, "fit": "3 cells of Ni₃Sn₄(100) on 1 of ZnGeN₂(120), with [001] along [001], in 65.5 Å² and 154 atoms; the film is strained by +4.2% and −0.4% in the plane and −1.4% along its normal", "values": {"electron_barrier_eV": 1.36, "hole_barrier_eV": 1.9, "work_of_separation_J_per_m2": 1.83, "shortest_distance_across_A": 1.83, "interface_dipole_eV": -0.39}, "standard_errors": {}, "definitions": {"electron_barrier_eV": "The substrate's conduction edge less the Fermi level.", "hole_barrier_eV": "The Fermi level less the substrate's valence edge.", "work_of_separation_J_per_m2": "The energy to part the interface into two relaxed slabs, with the film still strained.", "shortest_distance_across_A": "The shortest distance between an atom of the substrate and one of the film.", "interface_dipole_eV": "How far joining raises the film's levels against the substrate's, from where a common vacuum level puts them."}, "search": ["the learned potential PET-MAD, with D3's dispersion, relaxed 96 placings of 3 pairs of endings, and has a work of separation of 2.36 J/m² for this one, against its own bare slabs", "ZnGeN₂ ends, before relaxing and in one cell of its face, in Zn₂Ge₂N₄, Zn₂Ge₂N₄ at 1.1 Å, Zn₂Ge₂N₄ at 2.9 Å", "Ni₃Sn₄ ends, before relaxing and in one cell of its face, in Ni, Sn at 0.8 Å, Sn at 2.0 Å, Ni at 2.5 Å"], "other_endings": ["with Ni₃Sn₄ ending in Sn, Ni at 0.5 Å, Ni at 1.3 Å, Sn at 1.8 Å, the search's own cells rank 0.19 J/m² behind in the same DFT, and that pair was taken no further", "with Ni₃Sn₄ ending in Sn, Ni at 0.8 Å, Sn at 1.7 Å, Sn at 2.9 Å, the search's own cells rank 0.29 J/m² behind in the same DFT, and that pair was taken no further"], "bonding": "shortest distance across 1.83 Å (Ni–N, the film's atom first); contacts within 1.17 times their covalent radii and 0.7 Å of both atoms' shortest: Ni–N 6.1 per nm² at 1.83–2.23 Å, Sn–N 1.5 per nm² at 2.44 Å, Ni–Zn 1.5 per nm² at 2.55 Å, Sn–Ge 3.1 per nm² at 2.69–2.74 Å, Sn–Zn 1.5 per nm² at 3.05 Å", "structure": {"cell_A": [[5.182, 0.0, 0.0], [0.0, 12.631, 0.0], [0.0, 0.0, 43.2]], "symbols": "N N Ge Ge Zn Zn N N N N Zn Zn Ge Ge N N N N Ge Ge Zn Zn N N N N Zn Zn Ge Ge N N N N Ge Ge Zn Zn N N N N Zn Zn Ge Ge N N N N Ge Ge Zn Zn N N N N Zn Zn Ge Ge N N N N Ge Ge Zn Zn N N N N Zn Zn Ge Ge N N N N Ge Ge Zn Zn N N N N Zn Zn Ge Ge N N N N Ge Ge Zn Zn N N N N Zn Zn Ge Ge N N Sn Sn Ni Ni Sn Sn Ni Sn Sn Ni Ni Sn Sn Ni Sn Sn Ni Ni Sn Sn Ni Sn Sn Ni Ni Sn Sn Ni Sn Sn Ni Ni Sn Sn Ni Sn Sn Ni Ni Sn Sn Ni", "substrate_atoms": 112, "positions_from_the_learned_potential_A": [[3.26, 1.27, 6.76], [3.14, 10.58, 6.82], [5.03, 4.41, 7.24], [4.92, 1.26, 7.18], [5.05, 7.58, 7.19], [4.99, 10.71, 7.11], [3.31, 4.53, 6.99], [3.15, 7.55, 7.05], [0.6, 2.83, 7.63], [0.75, 5.89, 7.72], [2.56, 12.24, 7.59], [2.58, 2.81, 7.72], [2.62, 9.17, 7.78], [2.61, 6.02, 7.81], [0.57, 12.43, 7.86], [0.74, 9.14, 7.95], [3.32, 9.2, 9.56], [3.13, 5.91, 9.62], [5.17, 12.35, 9.68], [5.17, 9.22, 9.67], [5.16, 2.83, 9.78], [5.16, 6.05, 9.74], [3.32, 12.46, 9.69], [3.15, 2.84, 9.77], [0.58, 10.79, 10.48], [0.74, 1.17, 10.55], [2.6, 7.63, 10.58], [2.61, 10.78, 10.57], [2.6, 4.42, 10.6], [2.61, 1.25, 10.59], [0.57, 7.74, 10.63], [0.73, 4.43, 10.7], [3.32, 4.52, 12.3], [3.15, 1.22, 12.38], [5.18, 7.68, 12.41], [5.18, 4.52, 12.41], [0.0, 10.81, 12.42], [0.0, 1.34, 12.43], [3.32, 7.78, 12.46], [3.15, 10.79, 12.55], [0.56, 6.1, 13.23], [0.73, 9.12, 13.32], [2.6, 2.93, 13.35], [2.6, 6.09, 13.36], [2.59, 12.37, 13.37], [2.59, 9.22, 13.37], [0.56, 3.05, 13.4], [0.73, 12.37, 13.48], [3.32, 12.47, 15.07], [3.15, 9.16, 15.15], [5.18, 2.99, 15.17], [5.18, 12.47, 15.18], [0.0, 6.12, 15.19], [0.0, 9.28, 15.2], [3.32, 3.09, 15.23], [3.15, 6.11, 15.32], [0.56, 1.42, 15.99], [0.73, 4.43, 16.08], [2.6, 10.87, 16.11], [2.6, 1.41, 16.12], [2.59, 7.69, 16.13], [2.59, 4.53, 16.13], [0.56, 10.99, 16.16], [0.73, 7.69, 16.24], [3.32, 7.79, 17.83], [3.15, 4.48, 17.91], [5.18, 10.94, 17.94], [5.18, 7.79, 17.94], [0.0, 1.44, 17.95], [0.0, 4.6, 17.96], [3.32, 11.04, 17.99], [3.15, 1.42, 18.08], [0.56, 9.37, 18.76], [0.73, 12.38, 18.85], [2.6, 6.19, 18.87], [2.6, 9.35, 18.88], [2.59, 3.0, 18.9], [2.59, 12.48, 18.9], [0.56, 6.31, 18.92], [0.73, 3.0, 19.01], [3.32, 3.1, 20.6], [3.16, 12.43, 20.68], [5.17, 6.26, 20.69], [5.18, 3.1, 20.69], [0.01, 9.36, 20.73], [0.0, 12.56, 20.72], [3.32, 6.34, 20.76], [3.15, 9.34, 20.85], [0.56, 4.69, 21.48], [0.72, 7.68, 21.63], [2.59, 1.51, 21.63], [2.58, 4.66, 21.65], [2.6, 10.94, 21.63], [2.58, 7.77, 21.67], [0.56, 1.64, 21.69], [0.74, 10.96, 21.73], [3.35, 11.03, 23.34], [3.13, 7.7, 23.46], [0.01, 1.61, 23.47], [0.04, 11.01, 23.44], [5.14, 4.73, 23.38], [5.17, 7.76, 23.54], [3.32, 1.65, 23.51], [3.14, 4.68, 23.61], [0.61, 12.62, 24.22], [0.76, 3.07, 24.33], [2.6, 9.42, 24.34], [2.62, 12.6, 24.35], [2.56, 6.23, 24.52], [2.62, 3.1, 24.5], [0.64, 9.52, 24.31], [0.71, 6.14, 24.66], [4.89, 2.44, 36.44], [1.89, 4.55, 35.5], [4.44, 4.55, 34.78], [0.77, 2.45, 34.01], [3.35, 2.45, 33.62], [0.51, 4.55, 32.44], [1.86, 2.45, 31.59], [3.23, 0.35, 30.77], [0.3, 2.49, 29.63], [2.89, 2.48, 29.11], [4.37, 0.38, 28.37], [1.85, 4.57, 27.83], [4.1, 2.49, 26.73], [0.37, 4.4, 25.85], [4.89, 10.86, 36.44], [1.89, 0.34, 35.5], [4.44, 0.34, 34.78], [0.77, 10.87, 34.01], [3.35, 10.87, 33.62], [0.51, 0.34, 32.44], [1.86, 10.87, 31.59], [3.23, 8.75, 30.75], [0.29, 10.84, 29.57], [2.87, 10.86, 29.16], [4.4, 8.68, 28.31], [1.77, 0.38, 27.82], [3.81, 10.89, 26.75], [0.04, 0.21, 26.03], [4.89, 6.65, 36.44], [1.89, 8.76, 35.5], [4.44, 8.76, 34.78], [0.77, 6.66, 34.01], [3.35, 6.66, 33.62], [0.51, 8.76, 32.44], [1.86, 6.66, 31.59], [3.23, 4.56, 30.76], [0.31, 6.64, 29.62], [2.91, 6.64, 29.09], [4.44, 4.61, 28.28], [1.82, 8.7, 27.8], [4.33, 6.62, 26.52], [0.13, 9.04, 26.0]], "relaxed_positions_A": [[3.26, 1.27, 6.76], [3.14, 10.58, 6.82], [5.03, 4.41, 7.24], [4.92, 1.26, 7.18], [5.05, 7.58, 7.19], [4.99, 10.71, 7.11], [3.31, 4.53, 6.99], [3.15, 7.55, 7.05], [0.6, 2.83, 7.63], [0.75, 5.89, 7.72], [2.56, 12.24, 7.59], [2.58, 2.81, 7.72], [2.62, 9.17, 7.78], [2.61, 6.02, 7.81], [0.57, 12.43, 7.86], [0.74, 9.14, 7.95], [3.32, 9.2, 9.56], [3.13, 5.91, 9.62], [5.17, 12.35, 9.68], [5.17, 9.22, 9.67], [5.16, 2.83, 9.78], [5.16, 6.05, 9.74], [3.32, 12.46, 9.69], [3.15, 2.84, 9.77], [0.58, 10.79, 10.48], [0.74, 1.17, 10.55], [2.6, 7.63, 10.58], [2.61, 10.78, 10.57], [2.6, 4.42, 10.6], [2.61, 1.25, 10.59], [0.57, 7.74, 10.63], [0.73, 4.43, 10.7], [3.32, 4.52, 12.3], [3.15, 1.22, 12.38], [5.18, 7.68, 12.41], [5.18, 4.52, 12.41], [0.0, 10.81, 12.42], [0.0, 1.34, 12.43], [3.32, 7.78, 12.46], [3.15, 10.79, 12.55], [0.56, 6.1, 13.23], [0.73, 9.12, 13.32], [2.6, 2.93, 13.35], [2.6, 6.09, 13.36], [2.59, 12.37, 13.37], [2.59, 9.22, 13.37], [0.56, 3.05, 13.4], [0.73, 12.37, 13.48], [3.32, 12.47, 15.07], [3.15, 9.16, 15.15], [5.18, 2.99, 15.17], [5.18, 12.47, 15.18], [0.0, 6.12, 15.19], [0.0, 9.28, 15.2], [3.32, 3.09, 15.23], [3.15, 6.11, 15.32], [0.56, 1.42, 15.99], [0.73, 4.43, 16.08], [2.6, 10.87, 16.11], [2.6, 1.41, 16.12], [2.59, 7.69, 16.13], [2.59, 4.53, 16.13], [0.56, 10.99, 16.16], [0.73, 7.69, 16.24], [3.32, 7.79, 17.83], [3.15, 4.48, 17.91], [5.18, 10.94, 17.94], [5.18, 7.79, 17.94], [0.0, 1.44, 17.95], [0.0, 4.6, 17.96], [3.32, 11.04, 17.99], [3.15, 1.42, 18.08], [0.56, 9.37, 18.76], [0.73, 12.38, 18.85], [2.6, 6.19, 18.87], [2.6, 9.35, 18.88], [2.59, 3.0, 18.9], [2.59, 12.48, 18.9], [0.56, 6.31, 18.92], [0.73, 3.0, 19.01], [3.32, 3.1, 20.59], [3.16, 12.43, 20.67], [5.18, 6.26, 20.69], [5.18, 3.1, 20.7], [0.01, 9.37, 20.73], [0.01, 12.56, 20.72], [3.32, 6.35, 20.76], [3.15, 9.35, 20.85], [0.56, 4.69, 21.49], [0.72, 7.68, 21.64], [2.6, 1.51, 21.63], [2.59, 4.67, 21.66], [2.6, 10.94, 21.63], [2.58, 7.77, 21.68], [0.57, 1.64, 21.69], [0.75, 10.97, 21.73], [3.36, 11.03, 23.33], [3.14, 7.7, 23.46], [0.02, 1.6, 23.48], [0.04, 11.02, 23.44], [5.16, 4.75, 23.4], [5.19, 7.77, 23.56], [3.33, 1.65, 23.51], [3.15, 4.68, 23.62], [0.62, 12.63, 24.23], [0.76, 3.08, 24.34], [2.61, 9.43, 24.33], [2.62, 12.6, 24.34], [2.56, 6.24, 24.53], [2.62, 3.1, 24.49], [0.65, 9.55, 24.33], [0.71, 6.14, 24.68], [4.89, 2.43, 36.46], [1.89, 4.53, 35.52], [4.44, 4.54, 34.8], [0.77, 2.43, 34.03], [3.35, 2.43, 33.64], [0.51, 4.54, 32.46], [1.86, 2.43, 31.6], [3.23, 0.33, 30.79], [0.28, 2.48, 29.64], [2.87, 2.44, 29.15], [4.36, 0.36, 28.38], [1.84, 4.55, 27.87], [4.02, 2.45, 26.75], [0.33, 4.3, 25.89], [4.89, 10.85, 36.46], [1.89, 0.32, 35.52], [4.44, 0.32, 34.8], [0.77, 10.85, 34.03], [3.35, 10.85, 33.64], [0.51, 0.32, 32.46], [1.86, 10.85, 31.6], [3.23, 8.75, 30.76], [0.28, 10.81, 29.57], [2.85, 10.86, 29.15], [4.38, 8.64, 28.3], [1.76, 0.37, 27.83], [3.78, 10.88, 26.74], [0.04, 0.21, 26.04], [4.89, 6.64, 36.46], [1.89, 8.75, 35.52], [4.44, 8.75, 34.8], [0.77, 6.64, 34.03], [3.35, 6.64, 33.64], [0.51, 8.75, 32.46], [1.86, 6.64, 31.6], [3.24, 4.54, 30.77], [0.28, 6.63, 29.64], [2.87, 6.63, 29.16], [4.42, 4.62, 28.27], [1.81, 8.68, 27.81], [4.34, 6.6, 26.51], [0.12, 8.99, 26.0]], "largest_force_eV_per_A": 0.016}, "notes_on_the_results": {"warnings": ["Alone, the slab of Ni₃Sn₄ has rearranged, moving an atom of Ni by 2.5 Å. Its bare levels are that slab's, and the work is measured against it.", "The joined cell is the search's own, and wasn't started again from the lower bare film, so it may not be the lowest. A lower one would have a higher work, and could have another line-up and dipole.", "The comparison with measurements had each search's own bare slabs and joined cell, so it doesn't test a work that is found this way."]}, "run_times": ["structure search with the learned potential PET-MAD and D3 (154 atoms): 874 s on 16 vCPUs (AMD EPYC).", "r²SCAN+rVV10 potentials and edges of a bulk crystal in our DFT code (16 atoms): 10 s on 16 vCPUs (AMD EPYC).", "HSE06 band edges of a bulk crystal in our DFT code (16 atoms): 16 s on 16 vCPUs (AMD EPYC).", "r²SCAN+rVV10 relaxation of a slab in our DFT code, 7 runs (42 to 154 atoms): 55 to 457 s each on 16 vCPUs (Intel Xeon).", "r²SCAN+rVV10 single point of a slab in our DFT code, 3 runs (154 atoms): 169 to 246 s each on 60 vCPUs (Intel Xeon).", "r²SCAN+rVV10 single point of a slab in our DFT code, 4 runs (42 to 112 atoms): 47 to 192 s each on 16 vCPUs (Intel Xeon).", "r²SCAN+rVV10 relaxation of the film that starts from the table's slab in our DFT code (42 atoms): 146 s on 16 vCPUs (Intel Xeon).", "r²SCAN+rVV10 single point of the film that starts from the table's slab in our DFT code (42 atoms): 378 s on 16 vCPUs (Intel Xeon).", "HSE06 band edges of ZnGeN₂, at listed points and over the zone, in our DFT code (16 atoms): 12 s on 16 vCPUs (Intel Xeon)."]}